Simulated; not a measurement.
{"material": "amorphous Si₅₆Mg₄₄ oxynitride with 28% N", "family": "silicate, aluminate and oxynitride glasses", "design": {"Al": 0, "Mg": 44, "Sr": 0, "La": 0, "Y": 0, "Sc": 0, "Ta": 0, "Ti": 0, "nitrogen": 28}, "nominal_atomic_percent": {"Si": 23.64, "Mg": 18.58, "O": 41.6, "N": 16.18}, "method": "One small cell of this glass, which a learned potential quenched from the melt. r²SCAN in the DFT code relaxed the atoms without spin, in a cell whose volume the potential had set, and HSE06 was run on the result. A gap lies between a cell's highest filled and lowest empty levels at Γ, so tail and defect states count. The formation energy is from the elements' crystals and O₂ and N₂ molecules, with no correction. The quench is many orders of magnitude faster than any real melt's, and the glass has no hydrogen or pores, so a deposited film may be denser or lighter. This composition may crystallise, unmix or lose nitrogen when it is really melted.", "check_against_measurements": "None of these values has been checked against measurements.", "atoms_in_the_cell": {"Mg": 15, "N": 12, "O": 33, "Si": 18}, "shows_crystalline_order": false, "formation_energy_ev_per_atom": -2.384, "r2scan_gap_ev": 3.294, "hse06_gap_ev": 4.245, "relaxation": {"converged": true, "steps": 7, "energy_change_ev": -0.077, "largest_force_left_ev_per_angstrom": 0.02}, "structure_from_the_learned_potential": {"cubic_cell_side_angstrom": 9.812, "positions_angstrom": {"Mg": [[8.522, 6.053, 0.663], [4.621, 6.48, 7.007], [2.045, 1.554, 8.623], [9.439, 1.882, 1.331], [6.482, 1.658, 5.769], [8.515, 6.39, 6.473], [7.2, 9.296, 1.08], [9.448, 3.785, 3.856], [2.101, 8.934, 6.884], [0.575, 7.828, 4.427], [3.639, 7.245, 3.733], [6.657, 8.468, 4.1], [9.263, 8.871, 8.616], [3.617, 3.964, 3.493], [6.774, 7.122, 8.907]], "N": [[1.692, 4.133, 2.49], [5.005, 4.858, 8.219], [2.429, 5.533, 7.827], [1.145, 5.658, 0.477], [5.276, 8.164, 8.0], [8.141, 2.406, 2.864], [8.038, 4.881, 4.926], [2.96, 2.842, 7.334], [8.5, 1.053, 5.321], [5.072, 9.383, 0.68], [5.703, 3.145, 4.399], [9.219, 5.7, 2.586]], "O": [[8.346, 0.841, 0.032], [3.189, 3.805, 0.04], [4.846, 8.726, 3.301], [1.754, 6.979, 3.089], [8.252, 7.919, 0.177], [1.788, 9.386, 4.816], [3.25, 7.427, 9.684], [7.826, 8.232, 7.314], [2.529, 4.569, 5.27], [7.913, 9.535, 2.925], [0.958, 2.642, 0.197], [8.43, 7.508, 4.62], [6.184, 4.023, 1.976], [6.926, 3.086, 9.257], [0.682, 0.535, 7.312], [6.684, 6.527, 3.099], [5.594, 5.76, 5.522], [6.652, 3.496, 6.716], [0.497, 1.051, 3.109], [8.811, 2.325, 7.724], [7.71, 5.475, 8.176], [4.297, 5.679, 2.67], [2.705, 2.092, 4.525], [3.092, 7.162, 5.8], [0.636, 2.831, 5.769], [6.659, 0.816, 7.797], [0.612, 6.413, 5.873], [1.029, 7.759, 8.318], [6.376, 6.113, 0.658], [3.002, 0.534, 2.478], [5.553, 1.421, 2.43], [3.118, 9.737, 8.45], [6.018, 9.487, 5.661]], "Si": [[2.278, 3.011, 5.849], [4.179, 8.748, 9.216], [9.554, 1.604, 6.478], [8.128, 6.126, 3.785], [5.775, 5.602, 2.033], [6.417, 9.082, 7.157], [1.936, 6.648, 9.082], [2.09, 5.914, 6.195], [3.496, 4.181, 8.266], [6.547, 4.289, 8.18], [1.748, 3.957, 0.78], [7.656, 1.768, 8.696], [2.023, 0.769, 3.754], [6.435, 2.725, 2.916], [6.436, 4.404, 5.313], [1.076, 5.756, 2.26], [8.646, 0.971, 3.668], [4.592, 0.088, 2.202]]}}, "structure_relaxed_by_dft": {"cubic_cell_side_angstrom": 9.812, "positions_angstrom": {"Mg": [[8.538, 6.078, 0.671], [4.626, 6.493, 7.008], [2.08, 1.569, 8.629], [9.397, 1.902, 1.31], [6.417, 1.662, 5.79], [8.504, 6.374, 6.47], [7.2, 9.286, 1.071], [9.458, 3.792, 3.824], [2.11, 8.951, 6.885], [0.567, 7.815, 4.405], [3.642, 7.248, 3.725], [6.662, 8.469, 4.107], [9.267, 8.849, 8.585], [3.613, 3.978, 3.499], [6.761, 7.104, 8.921]], "N": [[1.68, 4.118, 2.484], [5.022, 4.897, 8.245], [2.454, 5.532, 7.825], [1.153, 5.647, 0.47], [5.278, 8.165, 8.014], [8.131, 2.415, 2.859], [8.051, 4.861, 4.909], [3.012, 2.834, 7.33], [8.483, 1.055, 5.323], [5.067, 9.381, 0.689], [5.693, 3.168, 4.405], [9.228, 5.707, 2.587]], "O": [[8.331, 0.839, 0.012], [3.186, 3.775, 0.034], [4.84, 8.74, 3.313], [1.765, 6.982, 3.07], [8.267, 7.924, 0.16], [1.776, 9.389, 4.812], [3.244, 7.422, 9.679], [7.814, 8.227, 7.303], [2.537, 4.565, 5.28], [7.906, 9.543, 2.926], [0.956, 2.633, 0.203], [8.43, 7.501, 4.621], [6.154, 4.011, 1.964], [6.926, 3.082, 9.256], [0.678, 0.533, 7.326], [6.68, 6.517, 3.121], [5.642, 5.783, 5.564], [6.648, 3.502, 6.725], [0.485, 1.053, 3.106], [8.807, 2.334, 7.713], [7.715, 5.478, 8.189], [4.295, 5.68, 2.679], [2.72, 2.088, 4.528], [3.097, 7.146, 5.781], [0.656, 2.802, 5.769], [6.648, 0.822, 7.788], [0.611, 6.402, 5.856], [1.034, 7.746, 8.291], [6.388, 6.129, 0.684], [2.987, 0.541, 2.471], [5.554, 1.409, 2.468], [3.107, 9.736, 8.463], [6.002, 9.485, 5.66]], "Si": [[2.293, 3.009, 5.86], [4.178, 8.748, 9.221], [9.548, 1.592, 6.476], [8.127, 6.121, 3.785], [5.777, 5.596, 2.039], [6.413, 9.081, 7.154], [1.94, 6.644, 9.071], [2.089, 5.915, 6.2], [3.53, 4.185, 8.271], [6.556, 4.295, 8.185], [1.75, 3.948, 0.774], [7.649, 1.767, 8.68], [2.014, 0.777, 3.751], [6.417, 2.732, 2.925], [6.451, 4.413, 5.321], [1.08, 5.754, 2.259], [8.632, 0.981, 3.67], [4.587, 0.093, 2.205]]}}, "run_times": ["a learned potential's quench at 7 K/ps in LAMMPS, 4 melts to a run, 4 runs (398 to 405 atoms): 3,755 to 3,980 s each on 4 vCPUs (AMD EPYC).", "a learned potential's quench of 6 small cells in LAMMPS (76 atoms): 263 s on 4 vCPUs (AMD EPYC).", "r²SCAN relaxation, 6 runs (76 to 83 atoms): 20 to 39 s each on 16 vCPUs (Intel Xeon).", "r²SCAN single point, 6 runs (76 to 83 atoms): 8 to 13 s each on 16 vCPUs (Intel Xeon).", "HSE06 single point, 6 runs (76 to 83 atoms): 19 to 48 s each on 16 vCPUs (Intel Xeon)."]}